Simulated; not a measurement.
{"formula": "La6RhGe2S14", "space_group": "P1", "property": "surface energy and band edges", "of": {"face": "(0 1 0)", "terminations": ["half a plane of S, with S at 0.64 Å and La at 1.16 Å beneath it as cut", "half a plane of S, with S at 0.35 Å and S at 0.93 Å beneath it as cut"]}, "method": {"name": "r²SCAN on a slab", "program": "dft"}, "notes": ["The cut leaves half of one plane on each side, and a face that ends in a whole plane can have very different values.", "The cut breaks 12.3 La–S (2.94 to 3.12 Å) and 0.8 Ge–S (2.22 Å) bonds per nm², for the two new faces together.", "The slab's two sides differ, so its energy and stress are their means, and any pair of numbers is in the order of the terminations.", "The slab is bare and stoichiometric. A learned potential (PET-OMat) chose its cut.", "The remaining notes are on the crystal's structure and ground state.", "r²SCAN can choose the wrong magnetic order, or give one to a crystal that really has none."], "caution": "Some of these results are doubtful; see the notes after them.", "structure": {"cell": {"a": 5.864, "b": 10.227, "c": 10.358, "alpha": 119.18, "beta": 90.44, "gamma": 90}, "sites": [["La", "1a", 0, 0, 0], ["La", "1a", 0.0005, 0.5823, 0.4877], ["La", "1a", 0.4948, 0.4638, 0.7231], ["La", "1a", 0.4973, 0.3524, 0.1325], ["La", "1a", 0.4992, 0.8772, 0.2357], ["La", "1a", 0.9972, 0.1073, 0.5872], ["Rh", "1a", 0.2654, 0.2303, 0.361], ["Ge", "1a", 0.413, 0.8996, 0.6937], ["Ge", "1a", 0.918, 0.5608, 0.0293], ["S", "1a", 0.0169, 0.3973, 0.621], ["S", "1a", 0.0376, 0.3129, 0.213], ["S", "1a", 0.0383, 0.9987, 0.2749], ["S", "1a", 0.2651, 0.8169, 0.469], ["S", "1a", 0.2657, 0.7519, 0.7735], ["S", "1a", 0.2665, 0.126, 0.8346], ["S", "1a", 0.2896, 0.5652, 0.0322], ["S", "1a", 0.4847, 0.4632, 0.4435], ["S", "1a", 0.4872, 0.1518, 0.5143], ["S", "1a", 0.5079, 0.0624, 0.1033], ["S", "1a", 0.7688, 0.7123, 0.9543], ["S", "1a", 0.7701, 0.3339, 0.8863], ["S", "1a", 0.7725, 0.6408, 0.2538], ["S", "1a", 0.7848, 0.8958, 0.6902]], "relaxed_in": "r²SCAN", "starting_structure": "a guess, made by putting other elements into another crystal's structure, and relaxing or resizing it with learned potentials", "slab": {"atoms": 138, "thickness_A": 26.8, "surface_cell": {"a": 10.36, "b": 11.73, "gamma": 89.6}}}, "values": {"mean_surface_energy_J_per_m2": null, "ionisation_energy_eV": null, "electron_affinity_eV": null}, "ground_state": {"method": "r²SCAN", "program": "dft", "energy_above_hull_meV_per_atom": 1, "magnetic_order": "ferromagnetic", "kind_of_order_is_decided_in_this_method": false}, "notes_on_the_results": {"notes": ["As cut, the slab has an electric field inside, from a polar cut or from charge that passes between its sides, and it wasn't relaxed. Another termination of this face needn't have one. Such a field tilts a slab's levels, and makes its energy depend on its thickness. So its figures are unreliable, and none is given as a value.", "The remaining notes are on the crystal's structure and ground state.", "The crystal's relaxation began in space group P3 with 23 atoms in the primitive cell, and didn't keep that symmetry.", "The magnetic order is undecided, since the lowest states are too close to rank with confidence.", "Without a U, the gap in r²SCAN of a compound with moments on an open d shell can be several times too narrow.", "The ground state leaves out spin–orbit coupling, which is strong on Rh, and can change or remove the moments, and with them the order and any gap."], "on_the_method": {"known_error": "None applies, since it gives no value."}}, "run_times": {"this_property": ["The learned potential PET-OMat, first guess at the structure, which DFT may not use (23 atoms): 11 s on 4 vCPUs (AMD EPYC).", "The learned potential PET-OMat, screening and relaxations of candidate slabs, 3 runs (at most 96 atoms): from 2.0 min (1 face) to 6.1 min (12 faces) on 16 vCPUs (AMD EPYC), summing to 11 min.", "r²SCAN single point, 23 runs: from 29 s (23 atoms, 60 k-points, spin-polarised) to 21 min (69 atoms, 36 k-points, spin-polarised, cell with vacuum) on 16 vCPUs, summing to 2.2 h.", "r²SCAN single point, 6 runs (spin-polarised): from 3.2 min (46 atoms, 240 k-points) to 34 min (138 atoms, 30 k-points, cell with vacuum) on 32 vCPUs, summing to 1.7 h.", "r²SCAN relaxation in a fixed cell, 6 runs (spin-polarised, cell with vacuum): from 3.5 min (46 atoms, 12 k-points, 6 steps) to 13 min (92 atoms, 6 k-points, 8 steps) on 16 vCPUs (Intel Xeon), summing to 47 min.", "r²SCAN relaxation in a fixed cell (138 atoms, 6 k-points, spin-polarised, cell with vacuum, 9 steps): 6.5 min on 32 vCPUs (AMD EPYC).", "r²SCAN single point with band energies, 5 runs (spin-polarised): from 28 s (23 atoms, 12 k-points, bands at 1 k-point) to 24 min (138 atoms, 6 k-points, bands at 14 k-points, cell with vacuum) on 16 vCPUs, summing to 38 min.", "HSE06 single point with band energies (23 atoms, 12 k-points, bands at 2 k-points, spin-polarised): 78 s on 16 vCPUs (Intel Xeon).", "HSE06 single point, 3 runs (cell with vacuum): from 6.9 min to 8.5 min (both of those: 46 atoms, 6 k-points, spin-polarised) on 16 vCPUs (Intel Xeon), summing to 23 min.", "Together these used 124 vCPU-hours.", "These runs were for 6 cuts of its faces together."]}}